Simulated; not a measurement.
{"reaction": "WO(NH2)2Cl2 + NH3 → WO(NH2)3Cl + HCl", "what": "Protolysis in the gas: the NH2 of NH3 takes the place of Cl on W, and that leaves with its H.", "about": "One reaction of two uncharged molecules in the gas. The first is a precursor for atomic layer or chemical vapour deposition, a fragment of one or the product of its earlier exchanges, and the other a co-reactant, etchant, by-product or radical that it may meet. Such reactions run where doses overlap, and are only analogues of those on a surface. The reaction was listed by rule, so the same pair may react faster in another way, and its molecules may never have been made. Each is taken as a monomer, though some, such as BH3 and many of Al's, dimerise. Formulas show which atoms are joined, and no multiple bonds.", "method": {"program": "PySCF 2.15.1, in Gaussian basis sets with density fitting. Elements beyond Kr have scalar-relativistic core potentials, and lighter ones no relativity.", "search": "The learned potential OrbMol-v2 searched each molecule's shapes, conformers and spins. It sought the path from random guesses with the bonds half made, and by drawing the free molecules together, and followed each saddle down on both sides. Isomers of one complex are taken to interconvert freely.", "structures": "The lowest few forms of each molecule and the lowest path's saddles were relaxed in ωB97X-D3(BJ), in def2-TZVP with def2-SVP on C and H. So were that path's intermediates, and the reactants' complex and the deepest one where the potential binds them by over 34 kJ/mol, in one whole spin. That functional also gave the harmonic vibrations (by finite differences), the dipoles, the Mayer bond orders and the Hirshfeld charges, whose free atoms are spherical, spin-restricted Hartree–Fock ones.", "energies": "Single points on those structures in def2-TZVPD, with no counterpoise correction. ωB97M-V is the main method, and each molecule has the spin that is lowest in it. Open shells are unrestricted, and so is a singlet saddle, pair's complex or molecule with a partly filled d shell, where ωB97X-D3(BJ) finds that lower. Those states were tested for stability only in that functional, from which the others start. The d⁰ molecules of Cr, Ru and Os were tested too, unless a doubt says otherwise, but are taken as open shells only where all four functionals prefer that by 8 kJ/mol or more, since exact exchange favours it. Other singlet molecules are restricted and untested. r²SCAN has no exact exchange, and usually puts barriers too low. Spin–orbit coupling is left out, but for the levels of free O, OH and halogen atoms, which are from separate first-order PBE0 runs in our DFT code.", "CCSD(T)": "On restricted Hartree–Fock orbitals with a frozen core, in def2-TZVPP, plus MP2's change on going to def2-QZVPP. It isn't extrapolated to a complete basis. Transition metals' outer s and p shells, and the d shells of Ga to Br and In to I, are correlated in these valence bases with no counterpoise correction, which overbinds their saddles and complexes (by up to 26 kJ/mol, or 39%, in a few tests in MP2).", "thermal_terms": "Ideal gases at 1 bar, of rigid rotors with unscaled harmonic vibrations, each in one conformer. The entropy of modes under about 100 cm⁻¹ is damped by Grimme's formula. All the methods share these terms.", "rates": "Transition-state theory from the free reactants over each saddle, with Eckart's tunnelling. That is in series with their meeting, as hard spheres 5 Å across, and with the products' parting, by detailed balance with such a meeting (or for a single product, with its falling apart at kT/h). They're forward rates, in the limit of high pressure, with any complex in a steady state. An error of 10 kJ/mol changes one eightfold at 300 °C. The shared entropies' error can be tenfold too, and isn't in the spread."}, "known_errors": ["Against measurements on small molecules, ωB97M-V missed three of our five marks. Its reaction enthalpies are off by 7 kJ/mol on average (8%) in 27 cases with no transition metal, which passed, and by 20 (24%) in 14 with one, which missed. Its 16 rates of abstraction are off threefold on average, which passed. Its 12 other rates are off twentyfold, and their changes between like cases by 106%, which missed. The worst are its only two of transition metals: Ti(NMe2)4 with NH3 is ten million times too slow, for no known reason, and Fe(CO)4 with H2, which changes spin, 20,000 times too fast. Its 20 activation energies are off by 7 kJ/mol (42%), which missed. In that order CCSD(T), which lacks that Ti case, is off by 6%, 16%, elevenfold, eightfold and 21%. Four more cases have no calculated rate. Nearly all the rates are of silanes and germanes, and none is of Mo, W, Ru, Rh or Ir, nor of an exchange between centres, a silylation, an addition to an oxo or a transfer of O.", "In 47 random cases with a rate, most of them small, a separate search from other random starts gave one over ten times higher in 1 (2%), by 300,000 times, and over ten times lower in 2.", "DFT refines only the potential's lowest saddle for a stage, unless that fails. "], "molecules": {"WO(NH2)2Cl2": {"spin": "singlet", "reacting_bonds": ["W–Cl 2.44 Å, order 0.80"], "charges_e": ["W +0.72"], "dipole_D": 3.3, "symmetry_number": 1}, "NH3": {"spin": "singlet", "reacting_bonds": ["H–N 1.01 Å, order 1.00"], "dipole_D": 1.7, "symmetry_number": 3}, "WO(NH2)3Cl": {"spin": "singlet", "reacting_bonds": ["W–N 1.94 Å, order 1.21"], "charges_e": ["W +0.76"], "dipole_D": 1.89, "symmetry_number": 3}, "HCl": {"spin": "singlet", "reacting_bonds": ["H–Cl 1.28 Å, order 0.99"], "dipole_D": 1.26, "symmetry_number": 1}}, "reaction_enthalpy_at_298_K_kJ_mol": {"ωB97M-V": 24.1, "PW6B95-D3(BJ)": 33.1, "PBE0-D3(BJ)": 32.3, "r²SCAN-D4": 35.3, "CCSD(T)": 25.6, "range": "11.2 kJ/mol, 37% of their mean size", "signs": "agree"}, "of_which_zero_point_kJ_mol": -9.4, "reaction_entropy_at_298_K_J_mol_K": -14.0, "ωB97M-V_reaction_free_energy_at_1_bar_kJ_mol": {"100 °C": 29.2, "200 °C": 30.0, "300 °C": 30.6, "400 °C": 30.9}, "paths": [{"whole_spin": "singlet", "tries": 324, "path": "The lowest found. A lower one may exist.", "stages": [{"saddle_between": "the reactants' complex and the products' complex, by descents in DFT", "imaginary_mode_cm-1": "314i", "enthalpy_over_the_free_reactants_at_298_K_kJ_mol": {"ωB97M-V": 33.0, "PW6B95-D3(BJ)": 37.5, "PBE0-D3(BJ)": 22.4, "r²SCAN-D4": 22.3, "CCSD(T)": 35.4, "range": "15.2 kJ/mol, 50% of their mean size", "signs": "agree"}, "of_which_zero_point_kJ_mol": -5.9, "entropy_at_298_K_J_mol_K": -147.9, "parting": ["W–Cl 3.71 Å, order 0.11", "H–N 1.46 Å, order 0.27"], "forming": ["W–N 2.07 Å, order 0.83", "H–Cl 1.44 Å, order 0.69"], "charge_on_the_first_reactants_atoms_e": -0.07, "structure_Å": "W 0.00 0.00 0.00; Cl 0.39 0.21 -2.32; Cl 3.29 -1.44 0.95; N -0.54 -1.81 -0.50; H -0.91 -2.47 0.16; H -0.55 -2.14 -1.45; N 0.30 -0.50 1.82; H -0.23 -0.14 2.61; H 1.08 -1.09 2.10; O -1.30 1.04 0.25; N 1.86 0.91 0.06; H 2.19 1.33 -0.80; H 2.02 1.54 0.83; H 2.69 -0.24 0.43"}], "lowest_complexes_found": [{"what": "the reactants' complex", "enthalpy_over_the_free_reactants_at_298_K_kJ_mol": {"ωB97M-V": -72.3, "PW6B95-D3(BJ)": -68.5, "PBE0-D3(BJ)": -71.9, "r²SCAN-D4": -70.5, "range": "3.8 kJ/mol, 5% of their mean size", "signs": "agree"}, "entropy_at_298_K_J_mol_K": -139.4, "parting": ["W–Cl 2.39 Å, order 0.89", "H–N 1.02 Å, order 0.96"], "forming": ["W–N 2.30 Å, order 0.46", "H–Cl 2.71 Å, order 0.00"], "charge_on_the_first_reactants_atoms_e": -0.26}]}], "rates": {"°C": [100, 200, 300, 400], "log10_rate_constant_cm3_per_molecule_and_s": {"ωB97M-V": [-18.8, -17.7, -16.9, -16.4], "PW6B95-D3(BJ)": [-19.4, -18.2, -17.3, -16.7], "PBE0-D3(BJ)": [-17.3, -16.5, -16.0, -15.5], "r²SCAN-D4": [-17.3, -16.5, -15.9, -15.5], "CCSD(T)": [-19.1, -17.9, -17.1, -16.5], "range": [2.1, 1.7, 1.4, 1.2]}, "ωB97M-V_log10_chance_per_collision": [-9.5, -8.5, -7.8, -7.2], "ωB97M-V_limited_at_300_°C_by": "a saddle", "ωB97M-V_tunnelling_factor_at_the_highest_saddle": [1.1, 1.0, 1.0, 1.0]}, "run_times": ["search over shapes, conformers and spins, with the learned potential OrbMol-v2, 4 runs (2 to 12 atoms): 10 to 48 s each on 4 vCPUs (AMD EPYC, Intel Xeon).", "ωB97X-D3(BJ) relaxations and vibrations, and single points in four functionals, in PySCF, 2 runs (10 to 12 atoms): 749 to 793 s each on 8 vCPUs (AMD EPYC, Intel Xeon).", "ωB97X-D3(BJ) relaxations and vibrations, and single points in four functionals, in PySCF, 2 runs (2 to 4 atoms): 8 to 16 s each on 4 vCPUs (AMD EPYC).", "search for a reaction's path, with the learned potential OrbMol-v2, 2 runs (14 atoms): 399 to 869 s each on 16 vCPUs (AMD EPYC).", "ωB97X-D3(BJ) saddle search and vibrations, and single points in four functionals, in PySCF (14 atoms): 2,380 s on 8 vCPUs (AMD EPYC).", "ωB97X-D3(BJ) relaxation of a complex, its vibrations, and single points in four functionals, in PySCF (14 atoms): 1,113 s on 8 vCPUs (AMD EPYC).", "CCSD(T) in a triple-zeta basis, and MP2 in that and a quadruple-zeta one, in PySCF, 3 runs (10 to 14 atoms): 1,189 to 3,108 s each on 16 vCPUs (AMD EPYC).", "CCSD(T) in a triple-zeta basis, and MP2 in that and a quadruple-zeta one, in PySCF, 2 runs (2 to 4 atoms): 4 to 8 s each on 4 vCPUs (AMD EPYC)."]}